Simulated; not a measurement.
{"series": "Reactions of MoOCl3 in the gas: insertion at Mo–Cl", "what_changes": "the other molecule", "about": "These values are gathered from the members' own records, and the series may have further members that aren't given here. A pair of members is compared in the methods that have both. The methods disagree on it if two put it in opposite orders, each by more than any stated margin, and it's otherwise too close to tell if one is within that margin. Signs are counted likewise. A percentage is null where the mean size is within the margin. Agreement between methods doesn't show that they're right.", "quantities": [{"quantity": "the reaction's enthalpy at 298 K, in kJ/mol", "methods_and_checks": ["Single points in def2-TZVPD in PySCF, on ωB97X-D3(BJ) structures (or in a few cases ωB97X-V's) that the learned potential OrbMol-v2 proposed, with harmonic thermal terms. Each is one reaction of free molecules in the gas, which was listed by rule, and the pair may react faster in another way. Against measurements on small molecules, ωB97M-V missed three of our five marks. Its reaction enthalpies are off by 7 kJ/mol on average (8%) in 27 cases with no transition metal, which passed, and by 20 (24%) in 14 with one, which missed. Its 16 rates of abstraction are off threefold on average, which passed. Its 12 other rates are off twentyfold, and their changes between like cases by 106%, which missed. The worst are its only two of transition metals: Ti(NMe2)4 with NH3 is ten million times too slow, for no known reason, and Fe(CO)4 with H2, which changes spin, 20,000 times too fast. Its 20 activation energies are off by 7 kJ/mol (42%), which missed. In that order CCSD(T), which lacks that Ti case, is off by 6%, 16%, elevenfold, eightfold and 21%. Four more cases have no calculated rate. Nearly all the rates are of silanes and germanes, and none is of Mo, W, Ru, Rh or Ir, nor of an exchange between centres, a silylation, an addition to an oxo or a transfer of O."], "members": [{"member": "MoOCl3 + SiCl2 → MoO(SiCl3)Cl2", "note": "Its own record has doubts.", "ωB97M-V": -169.5, "PW6B95-D3(BJ)": -170.4, "PBE0-D3(BJ)": -185.1, "r²SCAN-D4": -178.2}, {"member": "MoOCl3 + SiF2 → MoO(SiClF2)Cl2", "note": "Its own record has doubts.", "ωB97M-V": -158.5, "PW6B95-D3(BJ)": -161.1, "PBE0-D3(BJ)": -175.6, "r²SCAN-D4": -175.9}, {"member": "MoOCl3 + SiH2 → MoO(SiH2Cl)Cl2", "note": "Its own record has doubts.", "ωB97M-V": -255.9, "PW6B95-D3(BJ)": -260.4, "PBE0-D3(BJ)": -271.5, "r²SCAN-D4": -267.4}], "agreement": {"margin": 4.0, "all methods": {"on_each_member's_sign": {"agree": 3, "disagree": 0}, "on_each_pair's_order": {"agree": 2, "disagree": 0, "too_close_to_tell": 1}}, "PW6B95-D3(BJ) against ωB97M-V": {"on_each_member's_sign": {"agree": 3, "disagree": 0}, "on_each_pair's_order": {"agree": 3, "disagree": 0}, "mean_difference": -2.67, "mean_absolute_difference_as_percent_of_the_mean_size": 1.4, "mean_absolute_difference_in_changes_between_members_as_percent_of_their_mean_size": 3.7}, "PBE0-D3(BJ) against ωB97M-V": {"on_each_member's_sign": {"agree": 3, "disagree": 0}, "on_each_pair's_order": {"agree": 3, "disagree": 0}, "mean_difference": -16.1, "mean_absolute_difference_as_percent_of_the_mean_size": 8.3, "mean_absolute_difference_in_changes_between_members_as_percent_of_their_mean_size": 1.5}, "r²SCAN-D4 against ωB97M-V": {"on_each_member's_sign": {"agree": 3, "disagree": 0}, "on_each_pair's_order": {"agree": 2, "disagree": 0, "too_close_to_tell": 1}, "mean_difference": -12.5, "mean_absolute_difference_as_percent_of_the_mean_size": 6.4, "mean_absolute_difference_in_changes_between_members_as_percent_of_their_mean_size": 8.9}}}, {"quantity": "the enthalpy of the fastest path's highest saddle over the free reactants at 298 K, in kJ/mol", "methods_and_checks": ["Single points in def2-TZVPD in PySCF, on ωB97X-D3(BJ) structures (or in a few cases ωB97X-V's) that the learned potential OrbMol-v2 proposed, with harmonic thermal terms. Each is one reaction of free molecules in the gas, which was listed by rule, and the pair may react faster in another way. Against measurements on small molecules, ωB97M-V missed three of our five marks. Its reaction enthalpies are off by 7 kJ/mol on average (8%) in 27 cases with no transition metal, which passed, and by 20 (24%) in 14 with one, which missed. Its 16 rates of abstraction are off threefold on average, which passed. Its 12 other rates are off twentyfold, and their changes between like cases by 106%, which missed. The worst are its only two of transition metals: Ti(NMe2)4 with NH3 is ten million times too slow, for no known reason, and Fe(CO)4 with H2, which changes spin, 20,000 times too fast. Its 20 activation energies are off by 7 kJ/mol (42%), which missed. In that order CCSD(T), which lacks that Ti case, is off by 6%, 16%, elevenfold, eightfold and 21%. Four more cases have no calculated rate. Nearly all the rates are of silanes and germanes, and none is of Mo, W, Ru, Rh or Ir, nor of an exchange between centres, a silylation, an addition to an oxo or a transfer of O."], "members": [{"member": "MoOCl3 + SiCl2 → MoO(SiCl3)Cl2", "note": "Its own record has doubts.", "ωB97M-V": -123.7, "PW6B95-D3(BJ)": -129.1, "PBE0-D3(BJ)": -140.9, "r²SCAN-D4": -135.7}, {"member": "MoOCl3 + SiF2 → MoO(SiClF2)Cl2", "note": "Its own record has doubts.", "ωB97M-V": -105.5, "PW6B95-D3(BJ)": -112.9, "PBE0-D3(BJ)": -124.6, "r²SCAN-D4": -126.1}, {"member": "MoOCl3 + SiH2 → MoO(SiH2Cl)Cl2", "note": "Its own record has doubts.", "ωB97M-V": -219.1, "PW6B95-D3(BJ)": -226.8, "PBE0-D3(BJ)": -234.7, "r²SCAN-D4": -232.1}], "agreement": {"margin": 4.0, "all methods": {"on_each_member's_sign": {"agree": 3, "disagree": 0}, "on_each_pair's_order": {"agree": 3, "disagree": 0}}, "PW6B95-D3(BJ) against ωB97M-V": {"on_each_member's_sign": {"agree": 3, "disagree": 0}, "on_each_pair's_order": {"agree": 3, "disagree": 0}, "mean_difference": -6.83, "mean_absolute_difference_as_percent_of_the_mean_size": 4.6, "mean_absolute_difference_in_changes_between_members_as_percent_of_their_mean_size": 2.0}, "PBE0-D3(BJ) against ωB97M-V": {"on_each_member's_sign": {"agree": 3, "disagree": 0}, "on_each_pair's_order": {"agree": 3, "disagree": 0}, "mean_difference": -17.3, "mean_absolute_difference_as_percent_of_the_mean_size": 11.6, "mean_absolute_difference_in_changes_between_members_as_percent_of_their_mean_size": 3.1}, "r²SCAN-D4 against ωB97M-V": {"on_each_member's_sign": {"agree": 3, "disagree": 0}, "on_each_pair's_order": {"agree": 3, "disagree": 0}, "mean_difference": -15.2, "mean_absolute_difference_as_percent_of_the_mean_size": 10.2, "mean_absolute_difference_in_changes_between_members_as_percent_of_their_mean_size": 7.6}}}]}